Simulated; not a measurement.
{"series": "Covers on the 0.68 nm (112) film of NbAs (TaAs type) whose faces are the two unlike sides of one cut, with the upper ending in Nb", "what_changes": "the element on its upper face, at 3.2 atoms per nm²", "about": "These values are gathered from the members' own records, and the series may have further members that aren't given here. A pair of members is compared in the methods that have both. The methods disagree on it if two put it in opposite orders, each by more than any stated margin, and it's otherwise too close to tell if one is within that margin. Signs are counted likewise. A percentage is null where the mean size is within the margin. Agreement between methods doesn't show that they're right.", "quantities": [{"quantity": "the change in the ballistic conductance along [1-10], in % of the bare film's", "methods_and_checks": [{"for": ["Cl", "F", "H"], "about": "Plane-wave DFT in VASP, for perfect, free-standing cuts through the crystal, relaxed in r²SCAN, and scaled to each other method's lattice. The cover has one atom in each repeat of the bare film, or 3.2 per nm². It's perfectly ordered, so it changes the bands but scatters nothing. Its atoms lie 4.9 Å apart, in rows that are 6.4 Å apart and run at 0° to [1-10] and 90° to [11-1]. Sizes are nominal. The ballistic conductance counts the open channels at 300 K, and isn't a resistivity. It hasn't been checked against measurements."}, {"for": ["N", "O"], "about": "Plane-wave DFT in VASP, for perfect, free-standing cuts through the crystal, relaxed in r²SCAN, and scaled to each other method's lattice. The cover has one atom in each repeat of the bare film, or 3.2 per nm². It's perfectly ordered, so it changes the bands but scatters nothing. Its atoms lie 4.9 Å apart, in rows that are 6.4 Å apart and run at 0° to [1-10] and 90° to [11-1]. PBEsol+SOC has spin–orbit coupling. Sizes are nominal. The ballistic conductance counts the open channels at 300 K, and isn't a resistivity. It hasn't been checked against measurements."}], "members": [{"member": "Cl", "note": "It has moments in r²SCAN, unlike the bulk in these runs. r²SCAN tends to overestimate a metal's moments, so they may be too large or spurious. The methods differ by over half on the largest moment, which is part of their spread. In r²SCAN and RPBE the conductance changes by over half within 0.1 eV of the chemical potential, so a small error in the levels would move it much. Of the bare film. In r²SCAN it has a gap, so only thermal carriers conduct, and their number is very unsure, as these functionals usually underestimate gaps. The work function is then counted from within that gap. Of the bare film. In RPBE the conductance changes by over half within 0.1 eV of the chemical potential, so a small error in the levels would move it much.", "r²SCAN": 236.0, "PBEsol": -24.0, "RPBE": 37.0}, {"member": "F", "note": "It has moments in r²SCAN, unlike the bulk in these runs. r²SCAN tends to overestimate a metal's moments, so they may be too large or spurious. The methods differ by over half on the largest moment, which is part of their spread. In r²SCAN and RPBE the conductance changes by over half within 0.1 eV of the chemical potential, so a small error in the levels would move it much. Of the bare film. In r²SCAN it has a gap, so only thermal carriers conduct, and their number is very unsure, as these functionals usually underestimate gaps. The work function is then counted from within that gap. Of the bare film. In RPBE the conductance changes by over half within 0.1 eV of the chemical potential, so a small error in the levels would move it much.", "r²SCAN": 234.0, "PBEsol": -14.0, "RPBE": 49.0}, {"member": "H", "note": "It has moments in r²SCAN, unlike the bulk in these runs. r²SCAN tends to overestimate a metal's moments, so they may be too large or spurious. The methods differ by over half on the largest moment, which is part of their spread. In r²SCAN it has a gap, so only thermal carriers conduct, and their number is very unsure, as these functionals usually underestimate gaps. The work function is then counted from within that gap. In RPBE the conductance changes by over half within 0.1 eV of the chemical potential, so a small error in the levels would move it much.", "r²SCAN": -30.0, "PBEsol": -12.0, "RPBE": 16.0}, {"member": "N", "note": "It has moments in r²SCAN, unlike the bulk in these runs. r²SCAN tends to overestimate a metal's moments, so they may be too large or spurious. The methods differ by over half on the largest moment, which is part of their spread. In r²SCAN the conductance changes by over half within 0.1 eV of the chemical potential, so a small error in the levels would move it much. Of the bare film. In r²SCAN it has a gap, so only thermal carriers conduct, and their number is very unsure, as these functionals usually underestimate gaps. The work function is then counted from within that gap. Of the bare film. In RPBE the conductance changes by over half within 0.1 eV of the chemical potential, so a small error in the levels would move it much.", "r²SCAN": 136.0, "PBEsol": -51.0, "RPBE": 101.0}, {"member": "O", "note": "It has moments in r²SCAN, unlike the bulk in these runs. r²SCAN tends to overestimate a metal's moments, so they may be too large or spurious. The methods differ by over half on the largest moment, which is part of their spread. In r²SCAN the conductance changes by over half within 0.1 eV of the chemical potential, so a small error in the levels would move it much. In RPBE two starts ended in different states of the spins. Of the bare film. In r²SCAN it has a gap, so only thermal carriers conduct, and their number is very unsure, as these functionals usually underestimate gaps. The work function is then counted from within that gap. Of the bare film. In RPBE the conductance changes by over half within 0.1 eV of the chemical potential, so a small error in the levels would move it much.", "r²SCAN": 29.0, "PBEsol": -51.0, "RPBE": 95.0}], "agreement": {"margin": 3.0, "all methods": {"on_each_member's_sign": {"agree": 0, "disagree": 5}, "on_each_pair's_order": {"agree": 0, "disagree": 7, "too_close_to_tell": 3}}, "PBEsol against r²SCAN": {"on_each_member's_sign": {"agree": 1, "disagree": 4}, "on_each_pair's_order": {"agree": 4, "disagree": 3, "too_close_to_tell": 3}, "mean_difference": -151.0, "mean_absolute_difference_as_percent_of_the_mean_size": 119.2, "mean_absolute_difference_in_changes_between_members_as_percent_of_their_mean_size": 98.2}, "RPBE against r²SCAN": {"on_each_member's_sign": {"agree": 4, "disagree": 1}, "on_each_pair's_order": {"agree": 5, "disagree": 4, "too_close_to_tell": 1}, "mean_difference": -61.4, "mean_absolute_difference_as_percent_of_the_mean_size": 79.8, "mean_absolute_difference_in_changes_between_members_as_percent_of_their_mean_size": 103.3}}}, {"quantity": "the change in the ballistic conductance along [11-1], in % of the bare film's", "methods_and_checks": [{"for": ["Cl", "F", "H"], "about": "Plane-wave DFT in VASP, for perfect, free-standing cuts through the crystal, relaxed in r²SCAN, and scaled to each other method's lattice. The cover has one atom in each repeat of the bare film, or 3.2 per nm². It's perfectly ordered, so it changes the bands but scatters nothing. Its atoms lie 4.9 Å apart, in rows that are 6.4 Å apart and run at 0° to [1-10] and 90° to [11-1]. Sizes are nominal. The ballistic conductance counts the open channels at 300 K, and isn't a resistivity. It hasn't been checked against measurements."}, {"for": ["N", "O"], "about": "Plane-wave DFT in VASP, for perfect, free-standing cuts through the crystal, relaxed in r²SCAN, and scaled to each other method's lattice. The cover has one atom in each repeat of the bare film, or 3.2 per nm². It's perfectly ordered, so it changes the bands but scatters nothing. Its atoms lie 4.9 Å apart, in rows that are 6.4 Å apart and run at 0° to [1-10] and 90° to [11-1]. PBEsol+SOC has spin–orbit coupling. Sizes are nominal. The ballistic conductance counts the open channels at 300 K, and isn't a resistivity. It hasn't been checked against measurements."}], "members": [{"member": "Cl", "note": "It has moments in r²SCAN, unlike the bulk in these runs. r²SCAN tends to overestimate a metal's moments, so they may be too large or spurious. The methods differ by over half on the largest moment, which is part of their spread. In r²SCAN and RPBE the conductance changes by over half within 0.1 eV of the chemical potential, so a small error in the levels would move it much. Of the bare film. In r²SCAN it has a gap, so only thermal carriers conduct, and their number is very unsure, as these functionals usually underestimate gaps. The work function is then counted from within that gap. Of the bare film. In RPBE the conductance changes by over half within 0.1 eV of the chemical potential, so a small error in the levels would move it much.", "r²SCAN": 36.0, "PBEsol": -21.0, "RPBE": -16.0}, {"member": "F", "note": "It has moments in r²SCAN, unlike the bulk in these runs. r²SCAN tends to overestimate a metal's moments, so they may be too large or spurious. The methods differ by over half on the largest moment, which is part of their spread. In r²SCAN and RPBE the conductance changes by over half within 0.1 eV of the chemical potential, so a small error in the levels would move it much. Of the bare film. In r²SCAN it has a gap, so only thermal carriers conduct, and their number is very unsure, as these functionals usually underestimate gaps. The work function is then counted from within that gap. Of the bare film. In RPBE the conductance changes by over half within 0.1 eV of the chemical potential, so a small error in the levels would move it much.", "r²SCAN": 36.0, "PBEsol": -25.0, "RPBE": -13.0}, {"member": "H", "note": "It has moments in r²SCAN, unlike the bulk in these runs. r²SCAN tends to overestimate a metal's moments, so they may be too large or spurious. The methods differ by over half on the largest moment, which is part of their spread. In r²SCAN it has a gap, so only thermal carriers conduct, and their number is very unsure, as these functionals usually underestimate gaps. The work function is then counted from within that gap. In RPBE the conductance changes by over half within 0.1 eV of the chemical potential, so a small error in the levels would move it much.", "r²SCAN": -48.0, "PBEsol": -17.0, "RPBE": -22.0}, {"member": "N", "note": "It has moments in r²SCAN, unlike the bulk in these runs. r²SCAN tends to overestimate a metal's moments, so they may be too large or spurious. The methods differ by over half on the largest moment, which is part of their spread. In r²SCAN the conductance changes by over half within 0.1 eV of the chemical potential, so a small error in the levels would move it much. Of the bare film. In r²SCAN it has a gap, so only thermal carriers conduct, and their number is very unsure, as these functionals usually underestimate gaps. The work function is then counted from within that gap. Of the bare film. In RPBE the conductance changes by over half within 0.1 eV of the chemical potential, so a small error in the levels would move it much.", "r²SCAN": 108.0, "PBEsol": -37.0, "RPBE": 93.0}, {"member": "O", "note": "It has moments in r²SCAN, unlike the bulk in these runs. r²SCAN tends to overestimate a metal's moments, so they may be too large or spurious. The methods differ by over half on the largest moment, which is part of their spread. In r²SCAN the conductance changes by over half within 0.1 eV of the chemical potential, so a small error in the levels would move it much. In RPBE two starts ended in different states of the spins. Of the bare film. In r²SCAN it has a gap, so only thermal carriers conduct, and their number is very unsure, as these functionals usually underestimate gaps. The work function is then counted from within that gap. Of the bare film. In RPBE the conductance changes by over half within 0.1 eV of the chemical potential, so a small error in the levels would move it much.", "r²SCAN": -13.0, "PBEsol": -35.0, "RPBE": 88.0}], "agreement": {"margin": 3.0, "all methods": {"on_each_member's_sign": {"agree": 1, "disagree": 4}, "on_each_pair's_order": {"agree": 0, "disagree": 8, "too_close_to_tell": 2}}, "PBEsol against r²SCAN": {"on_each_member's_sign": {"agree": 2, "disagree": 3}, "on_each_pair's_order": {"agree": 2, "disagree": 6, "too_close_to_tell": 2}, "mean_difference": -50.8, "mean_absolute_difference_as_percent_of_the_mean_size": 131.1, "mean_absolute_difference_in_changes_between_members_as_percent_of_their_mean_size": 108.3}, "RPBE against r²SCAN": {"on_each_member's_sign": {"agree": 2, "disagree": 3}, "on_each_pair's_order": {"agree": 7, "disagree": 2, "too_close_to_tell": 1}, "mean_difference": 2.2, "mean_absolute_difference_as_percent_of_the_mean_size": 100.8, "mean_absolute_difference_in_changes_between_members_as_percent_of_their_mean_size": 105.5}}}]}